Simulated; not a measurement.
{"formula": "LaNiPdGe2", "space_group": "P4/nmm", "property": "orbital make-up of the electronic states", "method": {"name": "r²SCAN, with Löwdin's projections of the states", "program": "our DFT code", "known_error": "In our tests on 61 crystals, our DFT code and VASP agreed within 0.05 eV on a centre and 1 point on a share nine times in ten, but another choice of orbitals often changes a share by 10 to 60% of itself, and typically moves a centre by 0.1 eV, or by 0.3 for an early metal's d and 0.7 for a metal's p."}, "notes": ["Our DFT code projects the states on free atoms' orbitals, made orthogonal by Löwdin's method, and our own script averages over energy, so counts and shares are approximate.", "A shell's centre is the mean energy of the middle 80% of its filled states, over all its element's atoms, and its marks are the means around their 10% and 90% points. Its count includes its share of the bonds, so a formally empty shell has one too.", "Energies are from the Fermi level, and states are counted down to −12 eV, or −17 for La 5d, Ge 4s and Ge 4p. A shell may have gaps between its marks, so its centre is a mean and needn't be a level. Weight in a distant band can pull a mark far out, and the centre too.", "Densities of states are of both spins, and are converged to about 5%, except beside narrow peaks and in dips. Those at the Fermi level are averaged over about 0.1 eV, so beside a steep edge they take in its tail.", "The rest of the states lies in shells that aren't named, such as most elements' outer s, or in no orbital, as between the atoms. Most metals' empty p shells aren't projected on, so their neighbours' counts and shares take in part of that weight.", "The d shell of La is wide enough to take in part of the neighbours' states, so its weight in the filled states and at the Fermi level can be too high.", "The f shell of La is empty in the free atom, so its count is mixed in from other states, and its weight in the filled states and at the Fermi level depends much on the projection."], "structure": {"origin_choice": 2, "cell": {"a": 4.281, "c": 9.868}, "sites": [["La", "2c", 0.25, 0.25, 0.2596], ["Ni", "2c", 0.25, 0.25, 0.6151], ["Pd", "2a", 0.75, 0.25, 0], ["Ge", "2b", 0.75, 0.25, 0.5], ["Ge", "2c", 0.25, 0.25, 0.8574]], "relaxed_in": "r²SCAN", "starting_structure": "a guess, made by putting other elements into another crystal's structure, and relaxing or resizing it with learned potentials"}, "values": {"filled_shells": {"La 5d": {"electrons_per_atom": 2.2, "centre_eV": -2.73, "lower_mark_eV": -8.3, "upper_mark_eV": -0.3}, "La 4f": {"electrons_per_atom": 0.2, "centre_eV": -1.98, "lower_mark_eV": -5.4, "upper_mark_eV": -0.3}, "Ni 3d": {"electrons_per_atom": 8.8, "centre_eV": -2.12, "lower_mark_eV": -3.4, "upper_mark_eV": -1.1}, "Pd 4d": {"electrons_per_atom": 9.2, "centre_eV": -3.39, "lower_mark_eV": -4.8, "upper_mark_eV": -1.8}, "Ge 4s": {"electrons_per_atom": 1.4, "centre_eV": -8.81, "lower_mark_eV": -10.3, "upper_mark_eV": -4.0}, "Ge 4p": {"electrons_per_atom": 2.9, "centre_eV": -3.11, "lower_mark_eV": -6.3, "upper_mark_eV": -0.6}}, "states_at_the_fermi_level_per_eV_per_atom": 0.56, "mean_states_per_eV_per_atom_in_ranges_from_the_fermi_level": {"−1.5 to 0 eV": 0.69, "−0.3 to 0 eV": 0.56, "0 to 0.3 eV": 0.51, "0 to 1.5 eV": 0.39}, "shares_at_the_fermi_level_percent": {"Ge 4p": 31, "La 5d": 24, "Ni 3d": 18, "Pd 4d": 15, "La 4f": 3, "Ge 4s": 3, "the rest": 5}, "states_at_the_fermi_level_per_eV_per_atom_of_its_element": {"La 5d": 0.68, "La 4f": 0.086, "Ni 3d": 0.51, "Pd 4d": 0.43, "Ge 4s": 0.043, "Ge 4p": 0.44}}, "ground_state": {"method": "r²SCAN", "program": "our DFT code", "energy_above_hull_meV_per_atom": 0, "magnetic_order": "none"}, "notes_on_the_results": {"notes": ["Within 1.5 eV of the Fermi level the density of states, per eV and atom and averaged over about 0.1 eV, is highest (0.89) at −1.35 eV. Within 1.5 eV of the Fermi level it is lowest (0.29) at +1.45 eV."]}, "run_times": {"this_property": ["Our DFT code, r²SCAN single point with density of states (10 atoms, 256 k-points, 1,575-point k-mesh for the density of states): 19 s on 16 vCPUs (AMD EPYC)."]}}